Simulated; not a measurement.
{"reaction": "Rh(CH2CHCH2)3 + BCl3 → Rh(CH2CHCH2)2Cl + BCl2CH2CHCH2", "what": "Exchange of ligands in the gas: CH2CHCH2 on Rh changes places with Cl on the B of BCl3.", "abbreviations": {"CH2CHCH2": "allyl"}, "about": "One reaction of two uncharged molecules in the gas. The first is a precursor for atomic layer or chemical vapour deposition, a fragment of one or the product of its earlier exchanges, and the other a co-reactant, etchant, by-product or radical that it may meet. Such reactions run where doses overlap, and are only analogues of those on a surface. The reaction was listed by rule, so the same pair may react faster in another way, and its molecules may never have been made. Each is taken as a monomer, though some, such as BH3 and many of Al's, dimerise. Formulas show which atoms are joined, and no multiple bonds.", "method": {"program": "PySCF 2.15.1, in Gaussian basis sets with density fitting. Elements beyond Kr have scalar-relativistic core potentials, and lighter ones no relativity.", "search": "The learned potential OrbMol-v2 searched each molecule's shapes, conformers and spins. It sought the path from random guesses with the bonds half made, and by drawing the free molecules together, and followed each saddle down on both sides. Isomers of one complex are taken to interconvert freely.", "structures": "The lowest few forms of each molecule and the lowest path's saddles were relaxed in ωB97X-D3(BJ), in def2-TZVP with def2-SVP on C and H. So were that path's intermediates, and the reactants' complex and the deepest one where the potential binds them by over 34 kJ/mol, in one whole spin. That functional also gave the harmonic vibrations (by finite differences), the dipoles, the Mayer bond orders and the Hirshfeld charges, whose free atoms are spherical, spin-restricted Hartree–Fock ones.", "energies": "Single points on those structures in def2-TZVPD, with no counterpoise correction. ωB97M-V is the main method, and each molecule has the spin that is lowest in it. Open shells are unrestricted, and so is a singlet saddle, pair's complex or molecule with a partly filled d shell, where ωB97X-D3(BJ) finds that lower. Those states were tested for stability only in that functional, from which the others start. The d⁰ molecules of Cr, Ru and Os were tested too, unless a doubt says otherwise, but are taken as open shells only where all four functionals prefer that by 8 kJ/mol or more, since exact exchange favours it. Other singlet molecules are restricted and untested. r²SCAN has no exact exchange, and usually puts barriers too low. Spin–orbit coupling is left out, but for the levels of free O, OH and halogen atoms, which are from separate first-order PBE0 runs in our DFT code.", "thermal_terms": "Ideal gases at 1 bar, of rigid rotors with unscaled harmonic vibrations, each in one conformer. The entropy of modes under about 100 cm⁻¹ is damped by Grimme's formula. All the methods share these terms.", "rates": "Transition-state theory from the free reactants over each saddle, with Eckart's tunnelling. That is in series with their meeting, as hard spheres 5 Å across, and with the products' parting, by detailed balance with such a meeting (or for a single product, with its falling apart at kT/h). They're forward rates, in the limit of high pressure, with any complex in a steady state. An error of 10 kJ/mol changes one eightfold at 300 °C. The shared entropies' error can be tenfold too, and isn't in the spread."}, "known_errors": ["Against measurements on small molecules, ωB97M-V missed three of our five marks. Its reaction enthalpies are off by 7 kJ/mol on average (8%) in 27 cases with no transition metal, which passed, and by 20 (24%) in 14 with one, which missed. Its 16 rates of abstraction are off threefold on average, which passed. Its 12 other rates are off twentyfold, and their changes between like cases by 106%, which missed. The worst are its only two of transition metals: Ti(NMe2)4 with NH3 is ten million times too slow, for no known reason, and Fe(CO)4 with H2, which changes spin, 20,000 times too fast. Its 20 activation energies are off by 7 kJ/mol (42%), which missed. In that order CCSD(T), which lacks that Ti case, is off by 6%, 16%, elevenfold, eightfold and 21%. Four more cases have no calculated rate. Nearly all the rates are of silanes and germanes, and none is of Mo, W, Ru, Rh or Ir, nor of an exchange between centres, a silylation, an addition to an oxo or a transfer of O.", "In 47 random cases with a rate, most of them small, a separate search from other random starts gave one over ten times higher in 1 (2%), by 300,000 times, and over ten times lower in 2.", "DFT refines only the potential's lowest saddle for a stage, unless that fails. "], "molecules": {"Rh(CH2CHCH2)3": {"spin": "singlet", "reacting_bonds": ["Rh–C 2.13 Å, order 0.49; summed over that group's 3 donor atoms, 1.77"], "charges_e": ["Rh +0.39"], "dipole_D": 0.42, "symmetry_number": 1}, "BCl3": {"spin": "singlet", "reacting_bonds": ["B–Cl 1.74 Å, order 1.33"], "charges_e": ["B +0.16"], "dipole_D": 0.0, "symmetry_number": 6}, "Rh(CH2CHCH2)2Cl": {"search": "This form is from a further search, which started from a like molecule's form. It's 1 kJ/mol under the first search's in ωB97M-V, from which the path was sought.", "spin": "singlet", "reacting_bonds": ["Rh–Cl 2.35 Å, order 0.78"], "charges_e": ["Rh +0.38"], "dipole_D": 5.86, "symmetry_number": 1}, "BCl2CH2CHCH2": {"spin": "singlet", "reacting_bonds": ["B–C 1.57 Å, order 1.14"], "charges_e": ["B +0.18"], "dipole_D": 1.27, "symmetry_number": 1}}, "reaction_enthalpy_at_298_K_kJ_mol": {"ωB97M-V": 15.9, "PW6B95-D3(BJ)": 16.4, "PBE0-D3(BJ)": 19.0, "r²SCAN-D4": 24.6, "range": "8.7 kJ/mol, 46% of their mean size", "signs": "agree"}, "of_which_zero_point_kJ_mol": -3.1, "reaction_entropy_at_298_K_J_mol_K": 53.0, "ωB97M-V_reaction_free_energy_at_1_bar_kJ_mol": {"100 °C": -3.1, "200 °C": -7.1, "300 °C": -10.9, "400 °C": -14.5}, "paths": [{"whole_spin": "singlet", "tries": 232, "path": "The lowest found. A lower one may exist.", "stages": [{"saddle_between": "the reactants' complex and an intermediate with both the old and the new bonds, by descents on the potential, whose saddle is like this one", "imaginary_mode_cm-1": "158i", "enthalpy_over_the_free_reactants_at_298_K_kJ_mol": {"ωB97M-V": -16.7, "PW6B95-D3(BJ)": -11.4, "PBE0-D3(BJ)": -15.5, "r²SCAN-D4": -5.2, "range": "11.5 kJ/mol, 94% of their mean size", "signs": "agree"}, "of_which_zero_point_kJ_mol": 5.4, "entropy_at_298_K_J_mol_K": -188.2, "parting": ["Rh–C 2.20 Å, order 0.52; summed over that group's 3 donor atoms, 1.08", "B–Cl 1.90 Å, order 0.99"], "forming": ["Rh–Cl 3.58 Å, order 0.08", "B–C 1.64 Å, order 0.97"], "charge_on_the_first_reactants_atoms_e": 0.57, "structure_Å": "Rh 0.00 0.00 0.00; C 0.24 0.59 2.55; H 0.93 -0.11 2.01; H 0.07 0.05 3.49; C -1.06 0.68 1.80; H -1.47 1.68 1.66; C -1.77 -0.43 1.39; H -2.74 -0.30 0.89; H -1.55 -1.42 1.78; C 0.55 -2.10 0.28; H 1.23 -2.05 1.13; H -0.23 -2.87 0.34; C 0.98 -1.66 -0.99; H 0.46 -2.03 -1.88; C 1.79 -0.51 -1.07; H 1.99 -0.08 -2.06; H 2.53 -0.29 -0.30; C -1.11 0.34 -1.70; H -2.09 -0.15 -1.75; H -0.48 0.17 -2.58; C -1.01 1.61 -1.03; H -1.87 2.00 -0.48; C 0.25 2.13 -0.79; H 1.08 1.97 -1.49; H 0.38 2.92 -0.05; Cl 1.81 1.94 4.51; B 1.11 1.95 2.81; Cl 0.08 3.50 2.54; Cl 2.54 1.98 1.56"}, {"no_barrier": "On the potential the free products can fall together into an intermediate with both the old and the new bonds with no barrier. ωB97X-D3(BJ) single points at 17 places on that approach, from +8 to -118 kJ/mol over those molecules in their lowest spins, show none over 4 kJ/mol, though one between two of them wouldn't show, and that functional and basis tend to bind more than ωB97M-V does."}], "lowest_complexes_found": [{"what": "an intermediate with both the old and the new bonds", "enthalpy_over_the_free_reactants_at_298_K_kJ_mol": {"ωB97M-V": -99.0, "PW6B95-D3(BJ)": -89.6, "PBE0-D3(BJ)": -95.7, "r²SCAN-D4": -87.0, "range": "12.0 kJ/mol, 13% of their mean size", "signs": "agree"}, "entropy_at_298_K_J_mol_K": -183.9, "parting": ["Rh–C 2.33 Å, order 0.43; summed over that group's 3 donor atoms, 0.83", "B–Cl 1.97 Å, order 0.75"], "forming": ["Rh–Cl 2.46 Å, order 0.53", "B–C 1.60 Å, order 1.06"], "charge_on_the_first_reactants_atoms_e": 0.4}]}], "rates": {"°C": [100, 200, 300, 400], "log10_rate_constant_cm3_per_molecule_and_s": {"ωB97M-V": [-14.0, -14.4, -14.6, -14.7], "PW6B95-D3(BJ)": [-14.7, -15.0, -15.1, -15.1], "PBE0-D3(BJ)": [-14.1, -14.5, -14.7, -14.8], "r²SCAN-D4": [-15.6, -15.6, -15.6, -15.6], "range": [1.6, 1.2, 1.0, 0.9]}, "ωB97M-V_log10_chance_per_collision": [-4.4, -4.8, -5.1, -5.3], "ωB97M-V_limited_at_300_°C_by": "a saddle", "ωB97M-V_tunnelling_factor_at_the_highest_saddle": [1.0, 1.0, 1.0, 1.0]}, "doubts": ["Some of these results are doubtful; see the notes after them."], "notes_on_the_results": {"doubts": ["Its highest saddle lies below the free reactants in electronic energy, where transition-state theory overstates the rate. No barrier was sought on the way into the complex before it."]}, "run_times": ["search over shapes, conformers and spins, with the learned potential OrbMol-v2 (25 atoms): 241 s on 16 vCPUs (AMD EPYC).", "ωB97X-D3(BJ) relaxations and vibrations, and single points in four functionals, in PySCF, 3 runs (11 to 25 atoms): 363 to 2,402 s each on 8 vCPUs (AMD EPYC, Intel Xeon).", "search over shapes, conformers and spins, with the learned potential OrbMol-v2, 3 runs (4 to 18 atoms): 11 to 105 s each on 4 vCPUs (AMD EPYC, Intel Xeon).", "ωB97X-D3(BJ) relaxations and vibrations, and single points in four functionals, in PySCF (4 atoms): 66 s on 4 vCPUs (AMD EPYC).", "search for a reaction's path, with the learned potential OrbMol-v2, 2 runs (29 atoms): 843 to 2,518 s each on 16 vCPUs (AMD EPYC, Intel Xeon).", "ωB97X-D3(BJ) saddle search and vibrations, and single points in four functionals, in PySCF (29 atoms): 3,632 s on 16 vCPUs (AMD EPYC).", "ωB97X-D3(BJ) single points along a path, in PySCF (29 atoms): 1,368 s on 16 vCPUs (AMD EPYC).", "ωB97X-D3(BJ) relaxation of a complex, its vibrations, and single points in four functionals, in PySCF (29 atoms): 5,098 s on 16 vCPUs (AMD EPYC).", "ωB97X-D3(BJ) relaxations and vibrations, and single points in four functionals, in PySCF (18 atoms): 828 s on 16 vCPUs (AMD EPYC)."]}